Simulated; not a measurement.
{"property": "local vibrational modes of a defect", "host": "polar orthorhombic HfO₂", "formula": "HfO2", "defect": "Sc on a site of Hf paired with Si on a site of Hf", "symbol": "Sc_Hf–Si_Hf", "charge": "-2", "space_group_of_the_host": "Pca2_1", "series": ["Local modes of Si on a site of Hf paired with another defect, in polar orthorhombic HfO₂", "Local modes of Sc_Hf–Si_Hf in polar orthorhombic HfO₂, by charge", "Local modes of Sc_Hf–Si_Hf(-2) across hosts"], "method": "Every value is calculated by DFT, and not measured, in the plane-wave PAW program VASP 6.6.1, and is in the meta-GGA r²SCAN unless it's under another method's name. The cell has 96 sites, on the lattice of r²SCAN in our DFT code, with one mean-value k-point, a cutoff of 500 eV and the PAW files Hf_sv_GW, O_GW_new, Sc_sv_GW and Si. Its charge has a uniform background, and its forces no correction for that. Each run began with a rough one in PBEsol, from neutral atoms, whose mismatch in charge can set off a BRMIX warning there. The form and spin that it starts from were the lowest at this charge in HSE06, in a search of many sites, shapes and spins in our DFT code, on an earlier build, in which this charge is stable for some Fermi levels. That leaves out states whose carrier spreads into the host's bands. Such a search misses a lower form in about 4% of cases. r²SCAN relaxed that start, and moved the light atom (Si#1) by ±0.02 Å along three axes. The other force constants began as the perfect supercell's in r²SCAN, with guessed springs for new bonds. Those that a local mode needs were then calculated, by further moves along it, until at least 95% of it lay along calculated moves. That analysis is by our own code. To compare methods, the screened hybrid HSE06 and the GGAs PBEsol and RPBE were each set to relax the defect in that cell, and to move it there along the highest of those modes, up to three (only the highest of a degenerate set), allowing for a small change in their shape. All keep that one lattice. Each method's own would change its values. There is no dispersion term, spin–orbit coupling, temperature or zero-point expansion of the lattice.", "lab_check": "For modes of heavier atoms, r²SCAN passed a check against 45 measured lines in semiconductors, with none in an oxide. It found no mode for one. Its harmonic values of the rest were 2.0% off on average and 9% at worst, and its changes between defects in one host were 8% off, with the right sign in 269 of the 270 that were over 3%. HSE06 was about 2% off, and PBEsol and RPBE 3 to 4% too low. Over both H and heavier atoms, 45 isotope shifts were 4.6% off. Most of the measured lines were read in abstracts, reviews and tables, and no mode in a gap of the host's bands was among them.", "known_error": "In 95 defects in oxides, nitrides and other crystals with wide gaps, a cell of about twice this size changed local modes by 0.5% on average and 2.6% at most, but for one that relaxed otherwise. A 2×2×2 k-mesh changed those of about 120 defects by 0.2% on average and 3% at most. Harder PAW files at 950 eV changed 115 defects' modes by 0.5% on average and 7% at most. Moving every atom changed three defects' by at most 0.2%. A mode near a band's edge can count as local in one cell and not in another, and one can be missed if it's weakly localised, above all in a gap, or if it lies mostly on a displaced neighbour. Under 1,000 cm⁻¹ HSE06's values, which come from its forces, are now and then rough. ", "definitions": "A local mode here lies outside the perfect crystal's phonon bands (over 1% above their top, or in a gap and 2.5% clear of them), and has at least 30% of its kinetic energy on the light atoms and their neighbours. The defect's other atoms may have modes of their own, which are given apart, and only where they were calculated and lie over 2% above the bands. The point group is that of the atoms within about 3 Å of the defect, to 0.05 Å. Modes that it makes degenerate are given as one, at their mean, since the cell's shape and its k-points can split them, and can lower the point group too. Wavenumbers are harmonic unless they're called anharmonic, and are for each element's commonest isotope. Whether a mode shows in infrared absorption or Raman scattering isn't calculated. A light atom's force constants and own wavenumbers are with every other atom held, along its three principal axes, and aren't lines of a spectrum. Its quartiles are those of the wavenumbers among which its kinetic energy along that axis is shared once all atoms move. Inside the host's bands these are rough, since they rest mostly on the perfect crystal's force constants, and are no sharp lines. A small v is a vacancy.", "structure_in_r²SCAN": {"shape": "One Sc lies on a 7-fold site of Hf, with 7 O at 2.13 to 2.34 Å. One Si lies 0.64 Å from a 7-fold site of Hf, with 3 O at 1.68 to 1.70 Å. Those two atoms are 3.25 Å apart.", "point_group": "C1", "atoms_Å": {"Si#1": "0.000 0.000 0.000", "O#2": "0.997 1.164 -0.676", "O#3": "-1.462 0.378 -0.748", "O#4": "-0.302 0.461 1.605", "Sc#5": "-2.447 2.131 -0.050"}, "largest_force_left_eV/Å": 0.009}, "electrons_in_r²SCAN": {"net_spin_μB": 1, "moments_in_the_atoms'_spheres_μB": {"Si#1": 0.34, "O#2": 0.06}, "least_gap_within_one_spin_at_the_k_point_eV": 2.19, "energies_of_other_net_spins_above_it_unrelaxed_eV": {"3 μB": 5.03}}, "top_of_the_host's_phonon_bands_in_r²SCAN": "786 cm⁻¹, from the force constants of a perfect cell of 144 sites. Those lack the long-range field of the longest longitudinal optical waves, which may lie higher, or in a gap. Without that field a gap among the optical bands can also close, and a mode in it then isn't listed.", "local_modes": [{"r²SCAN_wavenumber_cm⁻¹": 831, "degeneracy": 1, "lies": "6% above the host's phonon bands, but so near them that the longest longitudinal optical waves, which the cell lacks, may reach it", "motion": "It mainly stretches O#2–Si#1.", "shares_of_its_kinetic_energy": {"O#2": 0.62, "Si#1": 0.19}, "moves_for_a_longest_of_1": {"Si#1": "-0.23 -0.29 0.19", "O#2": "0.64 0.69 -0.34", "O#3": "-0.14 0.03 -0.08", "O#4": "0.05 0.06 0.04"}, "changes_of_bonds_with_those_moves": {"Si#1–O#2": 1.41, "Si#1–O#3": 0.11}, "isotopes_in_r²SCAN": [{"change": "³⁰Si in place of ²⁸Si at Si#1", "wavenumber_cm⁻¹": 826, "shift_cm⁻¹": -5.1}, {"change": "¹⁸O in place of ¹⁶O at O#2", "wavenumber_cm⁻¹": 803, "shift_cm⁻¹": -27.6}], "by_method_cm⁻¹": {"r²SCAN": 831, "HSE06": 840, "PBEsol": 779, "RPBE": 787}, "methods'_range_as_%_of_their_mean": 7.5}], "light_atoms_in_r²SCAN": [{"atom": "Si#1", "neighbours_Å": {"O#2": 1.675, "O#3": 1.686, "O#4": 1.696}, "principal_axes": [{"axis": "0.70 0.27 -0.67", "force_constant_eV/Å²": 30.0, "own_wavenumber_cm⁻¹": 540, "quartiles_cm⁻¹": [300, 410, 770]}, {"axis": "0.65 0.17 0.74", "force_constant_eV/Å²": 27.6, "own_wavenumber_cm⁻¹": 518, "quartiles_cm⁻¹": [300, 350, 760]}, {"axis": "-0.31 0.95 0.05", "force_constant_eV/Å²": 18.7, "own_wavenumber_cm⁻¹": 426, "quartiles_cm⁻¹": [220, 360, 450]}]}], "bonds_by_method_Å": {"mean from Si#1 to O#2, O#3 and O#4": {"r²SCAN": 1.686, "HSE06": 1.681, "PBEsol": 1.708, "RPBE": 1.712}}, "host_crystal": {"primitive_cell_Å": ["0.0000 5.0301 0.0000", "0.0000 0.0000 5.0588", "5.2461 0.0000 0.0000"], "supercell_matrices": {"96 sites": [[0, 0, 2], [1, 2, 0], [-2, 0, 1]]}}, "run_times": ["r²SCAN relaxation, force constants and local modes, in VASP, in the small cell (96 atoms): 9,856 s on 32 vCPUs (AMD EPYC).", "HSE06 relaxation and displacements, in VASP, in the small cell (96 atoms): 17,967 s on 32 vCPUs (AMD EPYC).", "PBEsol relaxation and displacements, in VASP, in the small cell (96 atoms): 1,586 s on 32 vCPUs (Intel Xeon).", "RPBE relaxation and displacements, in VASP, in the small cell (96 atoms): 2,553 s on 32 vCPUs (AMD EPYC).", "r²SCAN single point at another spin, in VASP, in the small cell (96 atoms): 311 s on 32 vCPUs (AMD EPYC)."]}